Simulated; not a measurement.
{"reaction": "TiCpCl3 + AlH3 → TiHCl3 + AlH2Cp", "what": "Exchange of ligands in the gas: Cp on Ti changes places with H on the Al of AlH3.", "abbreviations": {"Cp": "cyclopentadienyl, C5H5"}, "about": "One reaction of two uncharged molecules in the gas. The first is a precursor for atomic layer or chemical vapour deposition, a fragment of one or the product of its earlier exchanges, and the other a co-reactant, etchant, by-product or radical that it may meet. Such reactions run where doses overlap, and are only analogues of those on a surface. The reaction was listed by rule, so the same pair may react faster in another way, and its molecules may never have been made. Each is taken as a monomer, though some, such as BH3 and many of Al's, dimerise. Formulas show which atoms are joined, and no multiple bonds.", "method": {"program": "PySCF 2.15.1, in Gaussian basis sets with density fitting. Elements beyond Kr have scalar-relativistic core potentials, and lighter ones no relativity.", "search": "The learned potential OrbMol-v2 searched each molecule's shapes, conformers and spins. It sought the path from random guesses with the bonds half made, and by drawing the free molecules together, and followed each saddle down on both sides. Isomers of one complex are taken to interconvert freely.", "structures": "The lowest few forms of each molecule and the lowest path's saddles were relaxed in ωB97X-D3(BJ), in def2-TZVP with def2-SVP on C and H. So were that path's intermediates, and the reactants' complex and the deepest one where the potential binds them by over 34 kJ/mol, in one whole spin. That functional also gave the harmonic vibrations (by finite differences), the dipoles, the Mayer bond orders and the Hirshfeld charges, whose free atoms are spherical, spin-restricted Hartree–Fock ones.", "energies": "Single points on those structures in def2-TZVPD, with no counterpoise correction. ωB97M-V is the main method, and each molecule has the spin that is lowest in it. Open shells are unrestricted, and so is a singlet saddle, pair's complex or molecule with a partly filled d shell, where ωB97X-D3(BJ) finds that lower. Those states were tested for stability only in that functional, from which the others start. The d⁰ molecules of Cr, Ru and Os were tested too, unless a doubt says otherwise, but are taken as open shells only where all four functionals prefer that by 8 kJ/mol or more, since exact exchange favours it. Other singlet molecules are restricted and untested. r²SCAN has no exact exchange, and usually puts barriers too low. Spin–orbit coupling is left out, but for the levels of free O, OH and halogen atoms, which are from separate first-order PBE0 runs in our DFT code.", "CCSD(T)": "On restricted Hartree–Fock orbitals with a frozen core, in def2-TZVPP, plus MP2's change on going to def2-QZVPP. It isn't extrapolated to a complete basis. Transition metals' outer s and p shells, and the d shells of Ga to Br and In to I, are correlated in these valence bases with no counterpoise correction, which overbinds their saddles and complexes (by up to 26 kJ/mol, or 39%, in a few tests in MP2).", "thermal_terms": "Ideal gases at 1 bar, of rigid rotors with unscaled harmonic vibrations, each in one conformer. The entropy of modes under about 100 cm⁻¹ is damped by Grimme's formula. All the methods share these terms.", "rates": "Transition-state theory from the free reactants over each saddle, with Eckart's tunnelling. That is in series with their meeting, as hard spheres 5 Å across, and with the products' parting, by detailed balance with such a meeting (or for a single product, with its falling apart at kT/h). They're forward rates, in the limit of high pressure, with any complex in a steady state. An error of 10 kJ/mol changes one eightfold at 300 °C. The shared entropies' error can be tenfold too, and isn't in the spread."}, "known_errors": ["Against measurements on small molecules, ωB97M-V missed three of our five marks. Its reaction enthalpies are off by 7 kJ/mol on average (8%) in 27 cases with no transition metal, which passed, and by 20 (24%) in 14 with one, which missed. Its 16 rates of abstraction are off threefold on average, which passed. Its 12 other rates are off twentyfold, and their changes between like cases by 106%, which missed. The worst are its only two of transition metals: Ti(NMe2)4 with NH3 is ten million times too slow, for no known reason, and Fe(CO)4 with H2, which changes spin, 20,000 times too fast. Its 20 activation energies are off by 7 kJ/mol (42%), which missed. In that order CCSD(T), which lacks that Ti case, is off by 6%, 16%, elevenfold, eightfold and 21%. Four more cases have no calculated rate. Nearly all the rates are of silanes and germanes, and none is of Mo, W, Ru, Rh or Ir, nor of an exchange between centres, a silylation, an addition to an oxo or a transfer of O.", "In 47 random cases with a rate, most of them small, a separate search from other random starts gave one over ten times higher in 1 (2%), by 300,000 times, and over ten times lower in 2.", "DFT refines only the potential's lowest saddle for a stage, unless that fails. "], "molecules": {"TiCpCl3": {"spin": "singlet", "reacting_bonds": ["Ti–C 2.32 Å, order 0.43; summed over that group's 5 donor atoms, 2.13"], "dipole_D": 4.82, "symmetry_number": 1}, "AlH3": {"spin": "singlet", "reacting_bonds": ["Al–H 1.59 Å, order 0.95"], "charges_e": ["Al +0.49"], "dipole_D": 0.0, "symmetry_number": 6}, "TiHCl3": {"spin": "singlet", "reacting_bonds": ["Ti–H 1.65 Å, order 0.97"], "dipole_D": 0.0, "symmetry_number": 3}, "AlH2Cp": {"spin": "singlet", "reacting_bonds": ["Al–C 2.23 Å, order 0.35; summed over that group's 5 donor atoms, 1.88"], "charges_e": ["Al +0.40"], "dipole_D": 1.88, "symmetry_number": 1}}, "reaction_enthalpy_at_298_K_kJ_mol": {"ωB97M-V": 104.2, "PW6B95-D3(BJ)": 110.3, "PBE0-D3(BJ)": 109.3, "r²SCAN-D4": 107.1, "CCSD(T)": 130.0, "range": "25.8 kJ/mol, 23% of their mean size", "signs": "agree"}, "of_which_zero_point_kJ_mol": -0.5, "reaction_entropy_at_298_K_J_mol_K": 28.4, "ωB97M-V_reaction_free_energy_at_1_bar_kJ_mol": {"100 °C": 93.6, "200 °C": 90.9, "300 °C": 88.2, "400 °C": 85.5}, "paths": [{"whole_spin": "singlet", "tries": 64, "path": "The lowest found. A lower one may exist.", "stages": [{"imaginary_mode_cm-1": "190i", "enthalpy_over_the_free_reactants_at_298_K_kJ_mol": {"ωB97M-V": 28.4, "PW6B95-D3(BJ)": 17.8, "PBE0-D3(BJ)": 22.4, "r²SCAN-D4": 25.3, "CCSD(T)": 33.7, "range": "15.9 kJ/mol, 62% of their mean size", "signs": "agree"}, "of_which_zero_point_kJ_mol": 6.7, "entropy_at_298_K_J_mol_K": -163.0, "parting": ["Ti–C 2.33 Å, order 0.43; summed over that group's 5 donor atoms, 2.06", "Al–H 1.57 Å, order 0.84"], "forming": ["Ti–H 2.57 Å, order 0.12", "Al–C 2.75 Å, order 0.10"], "charge_on_the_first_reactants_atoms_e": 0.05, "structure_Å": "Ti 0.00 0.00 0.00; C -2.01 0.05 1.17; H -2.89 -0.35 0.67; C -1.56 1.38 1.12; H -2.03 2.20 0.58; C -0.35 1.46 1.86; H 0.13 2.41 2.10; C -0.06 0.17 2.38; H 0.82 -0.10 2.96; C -1.08 -0.71 1.94; H -1.11 -1.78 2.11; Cl -0.94 -1.74 -1.01; Cl 1.96 -1.00 0.32; Cl -0.27 1.40 -1.70; Al 2.19 2.37 1.33; H 1.90 3.92 1.57; H 2.85 1.51 2.48; H 1.86 1.77 -0.08"}, {"no_saddle_in_DFT": "The potential has one between an intermediate with both the old and the new bonds and the products' complex. DFT converged no saddle from it.", "electronic_energy_of_the_potentials_saddle_over_the_free_reactants_kJ_mol": {"ωB97M-V": 8.4, "PW6B95-D3(BJ)": -9.4, "PBE0-D3(BJ)": -8.8, "r²SCAN-D4": -11.8, "range": "20.2 kJ/mol, 210% of their mean size", "signs": "differ"}}], "lowest_complexes_found": [{"what": "the reactants' complex", "enthalpy_over_the_free_reactants_at_298_K_kJ_mol": {"ωB97M-V": -89.1, "PW6B95-D3(BJ)": -98.4, "PBE0-D3(BJ)": -96.3, "r²SCAN-D4": -92.2, "range": "9.3 kJ/mol, 10% of their mean size", "signs": "agree"}, "entropy_at_298_K_J_mol_K": -170.2, "parting": ["Ti–C 2.28 Å, order 0.51; summed over that group's 5 donor atoms, 2.30", "Al–H 1.68 Å, order 0.45"], "forming": ["Ti–H 1.81 Å, order 0.49", "Al–C 3.45 Å, order 0.02"], "other_bonds_between_the_two": ["Ti–Al 3.00 Å, order 0.25", "Cl–Al 2.22 Å, order 0.72"], "charge_on_the_first_reactants_atoms_e": 0.08}, {"what": "the products' complex", "enthalpy_over_the_free_reactants_at_298_K_kJ_mol": {"ωB97M-V": 11.1, "PW6B95-D3(BJ)": -3.9, "PBE0-D3(BJ)": -5.9, "r²SCAN-D4": -6.7, "range": "17.8 kJ/mol, of values near zero", "signs": "differ"}, "entropy_at_298_K_J_mol_K": -158.4, "parting": ["Ti–C 3.10 Å, order 0.06", "Al–H 1.76 Å, order 0.39"], "forming": ["Ti–H 1.76 Å, order 0.56", "Al–C 2.22 Å, order 0.41; summed over that group's 5 donor atoms, 2.02"], "other_bonds_between_the_two": ["Ti–Al 2.74 Å, order 0.47", "Ti–H 1.76 Å, order 0.56"], "charge_on_the_first_reactants_atoms_e": -0.04}]}], "rates": {"°C": [100, 200, 300, 400], "log10_rate_constant_cm3_per_molecule_and_s": {"ωB97M-V": [-22.6, -19.5, -17.7, -16.8], "PW6B95-D3(BJ)": [-23.5, -20.2, -18.1, -16.6], "PBE0-D3(BJ)": [-23.4, -20.1, -18.0, -16.7], "r²SCAN-D4": [-23.1, -19.9, -17.8, -16.7], "CCSD(T)": [-26.3, -22.4, -19.8, -18.1], "range": [3.7, 2.9, 2.1, 1.5]}, "ωB97M-V_log10_chance_per_collision": [-13.3, -10.2, -8.4, -7.6], "ωB97M-V_limited_at_300_°C_by": "the products' parting, so this is only a ceiling, and the need to line up can make the real rate far lower", "ωB97M-V_tunnelling_factor_at_the_highest_saddle": [1.0, 1.0, 1.0, 1.0]}, "doubts": ["Some of these results are doubtful; see the notes after them."], "notes_on_the_results": {"doubts": ["A stage of the singlet path has no saddle in DFT, and its rate takes that stage to be no bottleneck."]}, "run_times": ["search over shapes, conformers and spins, with the learned potential OrbMol-v2, 4 runs (4 to 14 atoms): 13 to 53 s each on 4 vCPUs (AMD EPYC, Intel Xeon).", "ωB97X-D3(BJ) relaxations and vibrations, and single points in four functionals, in PySCF, 2 runs (5 to 14 atoms): 83 to 940 s each on 8 vCPUs (AMD EPYC).", "ωB97X-D3(BJ) relaxations and vibrations, and single points in four functionals, in PySCF, 2 runs (4 to 13 atoms): 15 to 369 s each on 4 vCPUs (AMD EPYC, Intel Xeon).", "search for a reaction's path, with the learned potential OrbMol-v2 (18 atoms): 455 s on 16 vCPUs (AMD EPYC).", "ωB97X-D3(BJ) saddle search and vibrations, and single points in four functionals, in PySCF, 2 runs (18 atoms): 846 to 9,864 s each on 16 vCPUs (AMD EPYC).", "ωB97X-D3(BJ) relaxation of a complex, its vibrations, and single points in four functionals, in PySCF, 2 runs (18 atoms): 1,376 to 1,473 s each on 16 vCPUs (AMD EPYC).", "CCSD(T) in a triple-zeta basis, and MP2 in that and a quadruple-zeta one, in PySCF, 2 runs (14 to 18 atoms): 2,905 to 6,235 s each on 32 vCPUs (AMD EPYC).", "CCSD(T) in a triple-zeta basis, and MP2 in that and a quadruple-zeta one, in PySCF (4 atoms): 7 s on 4 vCPUs (AMD EPYC).", "CCSD(T) in a triple-zeta basis, and MP2 in that and a quadruple-zeta one, in PySCF, 2 runs (5 to 13 atoms): 206 to 626 s each on 8 vCPUs (AMD EPYC, Intel Xeon)."]}